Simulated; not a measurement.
{"series": "Local modes of P on a site of Ge paired with another defect, in quartz-type GeO₂", "what_changes": "the partner, with the pair's charge", "about": "These values are gathered from the members' own records, and the series may have further members that aren't given here. A pair of members is compared in the methods that have both. The methods disagree on it if two put it in opposite orders, each by more than any stated margin, and it's otherwise too close to tell if one is within that margin. Signs are counted likewise. A percentage is null where the mean size is within the margin. Agreement between methods doesn't show that they're right.", "quantities": [{"quantity": "the harmonic wavenumber of the highest local vibrational mode of the defect's light atoms and their neighbours, in cm⁻¹", "methods_and_checks": ["Plane-wave PAW DFT in VASP, by finite displacements, in cells of 64 to 224 sites. Each method relaxes the defect itself, on one fixed lattice. A mode counts as local only outside the host's phonon bands, so a defect with none may still vibrate faster than one whose mode lies in a gap between them. Another method's value is for the mode that is highest in r²SCAN, though it may not be that method's own highest. It's r²SCAN's value times their ratio, which may be from a smaller cell or fewer k-points. A small v is a vacancy. For modes of heavier atoms, r²SCAN passed a check against 45 measured lines in semiconductors, with none in an oxide. It found no mode for one. Its harmonic values of the rest were 2.0% off on average and 9% at worst, and its changes between defects in one host were 8% off, with the right sign in 269 of the 270 that were over 3%. HSE06 was about 2% off, and PBEsol and RPBE 3 to 4% too low."], "members": [{"member": "P_Ge–v_Ge(-1)", "note": "In r²SCAN it lies 30% above the host's phonon bands. The light atom with the largest share is P (41%), which is nearest to O at 1.46 Å and O at 1.56 Å.", "r²SCAN": 1285.0, "HSE06": 1310.0, "PBEsol": 1256.0, "RPBE": 1242.0}, {"member": "P_Ge–v_Ge(-3)", "note": "In r²SCAN it lies 31% above the host's phonon bands. The light atom with the largest share is P (41%), which is nearest to O at 1.46 Å and O at 1.57 Å.", "r²SCAN": 1290.0, "PBEsol": 1263.0, "RPBE": 1246.0}, {"member": "P_Ge–v_O(-1)", "note": "In r²SCAN it lies 24% above the host's phonon bands. The light atom with the largest share is P (41%), which is nearest to O at 1.48 Å and O at 1.55 Å.", "r²SCAN": 1220.0, "HSE06": 1247.0, "PBEsol": 1181.0, "RPBE": 1167.0}, {"member": "Al_Ge–P_Ge(0)", "note": "In r²SCAN it lies 20% above the host's phonon bands. The light atom with the largest share is P (35%), which is nearest to O at 1.50 Å and O at 1.55 Å.", "r²SCAN": 1181.0, "HSE06": 1202.0, "PBEsol": 1153.0, "RPBE": 1132.0}, {"member": "P_Ge–Y_Ge(0)", "note": "In r²SCAN it lies 21% above the host's phonon bands. The light atom with the largest share is P (39%), which is nearest to O at 1.49 Å and O at 1.54 Å.", "r²SCAN": 1192.0, "HSE06": 1212.0, "PBEsol": 1163.0, "RPBE": 1148.0}, {"member": "Hf_Ge–P_Ge(+1)", "note": "In r²SCAN it lies 14% above the host's phonon bands. The light atom with the largest share is P (34%), which is nearest to O at 1.52 Å and O at 1.53 Å.", "r²SCAN": 1124.0, "HSE06": 1147.0, "PBEsol": 1097.0, "RPBE": 1078.0}], "agreement": {"margin": 10.0, "all methods": {"on_each_member's_sign": {"agree": 6, "disagree": 0}, "on_each_pair's_order": {"agree": 13, "disagree": 0, "too_close_to_tell": 2}}, "PBEsol against r²SCAN": {"on_each_member's_sign": {"agree": 6, "disagree": 0}, "on_each_pair's_order": {"agree": 13, "disagree": 0, "too_close_to_tell": 2}, "mean_difference": -29.8, "mean_absolute_difference_as_percent_of_the_mean_size": 2.5, "mean_absolute_difference_in_changes_between_members_as_percent_of_their_mean_size": 5.7}, "RPBE against r²SCAN": {"on_each_member's_sign": {"agree": 6, "disagree": 0}, "on_each_pair's_order": {"agree": 14, "disagree": 0, "too_close_to_tell": 1}, "mean_difference": -46.5, "mean_absolute_difference_as_percent_of_the_mean_size": 3.8, "mean_absolute_difference_in_changes_between_members_as_percent_of_their_mean_size": 5.7}, "HSE06 against r²SCAN": {"on_each_member's_sign": {"agree": 5, "disagree": 0}, "on_each_pair's_order": {"agree": 9, "disagree": 0, "too_close_to_tell": 1}, "mean_difference": 23.2, "mean_absolute_difference_as_percent_of_the_mean_size": 1.9, "mean_absolute_difference_in_changes_between_members_as_percent_of_their_mean_size": 5.0}}}]}